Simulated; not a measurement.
{"property": "structure and energy of a dislocation's core", "host": "AlP", "host_structure": "zinc-blende", "dislocation": "30° Shockley partial", "burgers_vector": "1/6⟨112⟩, 2.24 Å long", "line": "⟨110⟩", "glide_plane": "{111}", "form": "glide set, with its core atoms paired along the line", "series": "The 30° Shockley partial by host and by form, and the dislocations of AlP.", "cell": "A periodic cell of 288 atoms, 7.7 Å long along the line, has two straight dislocations of opposite sign, joined by a ribbon of intrinsic stacking fault. Each lies 19 Å from the nearest other, and the cell was strained to cancel its mean stress, except along the line. The two cores are chemically unlike, and can carry opposite charges, which shifts each one's electrostatic potential.", "method": "Plane-wave PAW DFT, at 0 K, with no vibrations or spin–orbit coupling. Every run has a cutoff of 330 eV (the middle of its fade, and below the program's default for many elements) and Gaussian smearing of 0.01 eV. r²SCAN relaxed the structures, at its own lattice. The values in HSE06 and a dielectric-dependent r²SCAN hybrid (13.6% exact exchange, which is 1/ε∞ in r²SCAN) are single points on those. Each supercell's energy follows the DFT code's search for lower electronic states, magnetic ones included. Forces are under 0.005 eV/Å on a 1×1×2 k-mesh that is shifted by a quarter step. The final energies and bands are on Γ-centred meshes, of 1×1×6 in r²SCAN, and 1×1×4 in HSE06 and the dielectric-dependent r²SCAN hybrid.", "search": "Classical potentials, fitted to other crystals of this sort or to this one, relaxed 693 starts from elasticity, some after heating. DFT relaxed 3 of their low or well-known forms. The learned potential PET-MAD then relaxed 320 random leaps from the lowest, and DFT relaxed 2 of its other forms. Only neutral, stoichiometric cells of this period were tried.", "definition": "Energies are for each Å of one dislocation, as the mean of the two. The excess is over the same atoms in the perfect crystal, and depends on this cell. The core's energy is that less the array's anisotropic elastic energy and the fault's, such that a lone dipole of width d along x has 2 E_core + 2 K ln(d/b) + γd. So it depends on the choice of b as the core's radius. The excess volume is the cell's over the crystal's for the same atoms, at the crystal's length along the line. Forms are compared by the core's energy, with r²SCAN's elastic and fault energies in every method.", "known_errors": "This kind of calculation missed its check against measurements. Only 4 of 11 HSE06 level depths were within a factor of 1.5 (median error 61%), and those of partials in CdTe, ZnSe and GaN, which charge each other in these cells, were 680–850% too deep. r²SCAN matched 9 of 11 imaged forms, no better than guessing, missing AlN's edge and GaN's mixed core. Two spacings in CdTe were 1% and 11% too wide. Energies and bond lengths are unchecked. For the lowest forms of 12 partials and Lomer dislocations, a cell with 1.8 times the atoms changed the core's energy by 0.005 eV/Å (2%) on average, and the array's HSE06 gap by 0.05 eV (5%). Split and metallic cores can change several times as much. In 19 random cases, twice as many leaps from another seed found a lower form twice, by up to 0.015 eV/Å (4%), and once missed the first search's, by 0.07 eV/Å (12%). In 58 tests of r²SCAN, PBEsol and RPBE on small cells, these settings gave forces within 0.5% of those at 600 eV with the default cores.", "excess_energy_eV_per_ang": {"r²SCAN": 0.459, "HSE06": 0.446, "dielectric-dependent r²SCAN hybrid": 0.472}, "in_r²SCAN": {"core_energy_eV_per_ang": 0.211, "elastic_energy_eV_per_ang": 0.235, "prefactor_K_eV_per_ang": 0.134, "fault_energy_mJ_per_m2": 22, "excess_volume_ang3_per_ang": 1.1, "crystal": {"lattice_ang": {"a": 5.478}, "stiffness_GPa": {"C11": 137, "C12": 67, "C44": 67}}}, "forms": {"energy_over_r²SCAN's_lowest_form_eV_per_ang": {"glide set, with its core atoms paired along the line": {"r²SCAN": 0.0, "HSE06": 0.0, "dielectric-dependent r²SCAN hybrid": 0.0}, "P core: another bonding, which relaxed from the start 'shuffle set, without the glide set's core column'; Al core: shuffle set, without the glide set's core column": {"r²SCAN": 0.454, "HSE06": 0.454, "dielectric-dependent r²SCAN hybrid": 0.466}}, "agreement": "No method puts another form more than 0.005 eV/Å below r²SCAN's lowest.", "caution": "Some of these results are doubtful; see the notes after them.", "starts_that_gave_no_form_of_their_own": {"glide set, unreconstructed": "It became like the form: glide set, with its core atoms paired along the line."}, "notes_on_the_results": {"caution": ["The forms' two cores ended from 19 to 23 Å apart along x. The elastic term makes up for that only roughly: one 60° core of Si differed by 0.06 eV/Å (18%) between 17 and 21 Å."]}}, "Kohn_Sham_levels": {"about": "In eV above the perfect crystal's valence edge, as the potential at the atoms farthest from the cores places it, and at the mesh's k-points. Each lowest_empty_level includes any fall that r²SCAN finds on a mesh with 3×3 points across the line, which catches valleys away from Γ. They include the shifts from the array's strain and its fault. Where has_gap is false, bands overlap or are partly filled. bands has up to four filled and four empty ones that reach into the gap (in a magnetic cell each is one spin's), each as its lowest and highest level, its filling, and at its end nearest mid-gap its shares within 2.3 bonds of the Al core and the P core (where an even spread gives 0.11).", "r²SCAN": {"crystal's_gap": 1.92, "highest_filled_level": 1.04, "lowest_empty_level": 1.85, "has_gap": true}, "HSE06": {"crystal's_gap": 2.28, "highest_filled_level": 1.08, "lowest_empty_level": 2.33, "has_gap": true, "bands": [[-0.22, 0.07, 1.0, 0.32, 0.02], [-0.06, 0.11, 1.0, 0.32, 0.03], [-0.06, 0.18, 1.0, 0.34, 0.03], [0.66, 1.08, 1.0, 0.95, 0.0]]}, "dielectric-dependent r²SCAN hybrid": {"crystal's_gap": 2.58, "highest_filled_level": 1.1, "lowest_empty_level": 2.55, "has_gap": true}}, "structure_in_r²SCAN": {"about": "z is along the line, and y normal to {111}. The atoms nearest to a core are given as element, x, y and z in Å from its middle, and Löwdin charge in e (less the cell's mean). Atoms count as bonded within 1.2 times the crystal's bond, and like ones that share no unlike neighbour within 1.22 times their covalent radii's sum and 1.4 bonds (1.5 if both lack a neighbour). A core is named after the element of most of its oddly bonded atoms.", "cell_ang": [[20.71, -18.99, 0.92], [19.64, 18.99, -0.85], [0.0, 0.0, 7.75]], "Al core": {"period_ang": 7.75, "in_7.75_ang_of_line": {"rings_of_3_4_5_or_7_atoms": {"5": 3}, "atoms_without_their_four_usual_neighbours": {"Al bonded to 1 Al and 3 P": 2}}, "shortest_and_longest_bonds_ang": {"Al–P": [2.32, 2.46], "Al–Al": [2.59, 2.59]}, "least_and_greatest_bond_angle_deg": [87, 127], "least_and_greatest_Voronoi_volume_percent_over_the_crystal's": [-4.9, 8.0], "atoms": ["Al 0.07 0.58 2.09 0.18", "Al 0.13 0.58 4.69 0.18", "P -1.81 -0.42 5.67 -0.39", "P -1.99 -0.48 1.77 -0.38", "P 2.01 -0.43 1.10 -0.40", "P 2.20 -0.49 4.99 -0.39", "P 0.14 2.84 5.38 -0.39", "P 0.09 2.85 1.49 -0.39", "Al -3.01 0.35 7.56 0.40", "Al -3.03 0.30 3.74 0.39", "Al -1.63 -2.76 6.02 0.39", "Al 3.21 0.35 6.96 0.41", "Al -1.66 -2.80 2.15 0.39", "Al 3.25 0.30 3.02 0.40", "Al 1.84 -2.79 0.71 0.41", "Al 1.87 -2.81 4.58 0.40", "P -0.42 -3.53 4.15 -0.39", "P -0.43 -3.54 0.28 -0.39", "Al -0.98 3.57 7.31 0.39", "Al -0.96 3.61 3.46 0.39", "P -3.14 2.69 3.61 -0.39", "P -3.17 2.72 7.47 -0.39", "Al 2.32 3.55 1.34 0.39", "Al 2.34 3.55 5.20 0.39", "P 3.40 2.69 3.24 -0.40", "P 3.40 2.72 7.13 -0.40"]}, "P core": {"period_ang": 7.75, "in_7.75_ang_of_line": {"rings_of_3_4_5_or_7_atoms": {"5": 3}, "atoms_without_their_four_usual_neighbours": {"P bonded to 3 Al and 1 P": 2}}, "shortest_and_longest_bonds_ang": {"Al–P": [2.32, 2.46], "P–P": [2.28, 2.28]}, "least_and_greatest_bond_angle_deg": [90, 125], "least_and_greatest_Voronoi_volume_percent_over_the_crystal's": [-5.3, 8.7], "atoms": ["P -0.20 -0.72 1.61 -0.18", "P -0.25 -0.71 7.08 -0.18", "Al 1.78 0.24 6.07 0.39", "Al 1.91 0.25 1.98 0.38", "Al -2.21 0.27 2.62 0.40", "Al -2.33 0.29 6.71 0.38", "P 2.83 -0.54 4.05 -0.38", "P 1.53 2.55 5.51 -0.39", "P 1.58 2.58 1.61 -0.39", "Al -0.26 -3.02 6.41 0.38", "Al -0.23 -3.03 2.30 0.38", "P 3.08 -0.58 0.13 -0.38", "P -1.91 2.59 3.15 -0.40", "P -1.95 2.62 7.04 -0.40", "P -3.23 -0.55 4.64 -0.40", "Al 0.37 3.33 3.48 0.40", "Al 0.35 3.35 7.37 0.40", "P -3.52 -0.54 0.82 -0.39", "P 0.80 -3.64 4.34 -0.38", "P 0.94 -3.88 0.45 -0.39", "Al 3.04 -2.91 4.15 0.39", "Al 3.10 -2.95 0.27 0.39", "P -2.45 -3.74 2.57 -0.39", "P -2.48 -3.76 6.48 -0.39"]}}, "run_times": ["r²SCAN relaxations of a clean dipole's atoms and cell, in the DFT code, 4 runs (284 to 288 atoms): 347 to 570 s each on 16 vCPUs (AMD EPYC).", "r²SCAN band edges of a clean dipole, in the DFT code, 2 runs (288 atoms): 34 to 47 s each on 16 vCPUs (AMD EPYC).", "r²SCAN band edges of a clean dipole, in the DFT code (288 atoms): 20 s on one H200.", "r²SCAN single point of a clean dipole, with a search for lower electronic states, in the DFT code (288 atoms): 237 s on 16 vCPUs (AMD EPYC).", "HSE06 single point of a clean dipole, with a search for lower electronic states, in the DFT code (288 atoms): 27 s on one H200.", "dielectric-dependent r²SCAN hybrid single point of a clean dipole, with a search for lower electronic states, in the DFT code (288 atoms): 39 s on one H100.", "r²SCAN relaxations of the stacking fault alone, in the DFT code (12 atoms): 36 s on 8 vCPUs (AMD EPYC).", "a search for other forms of the cores, with the learned potential PET-MAD, 2 runs (284 to 288 atoms): 354 to 834 s each on 16 vCPUs (AMD EPYC, Intel Xeon).", "r²SCAN single point of the perfect supercell, with a search for lower electronic states, in the DFT code (288 atoms): 145 s on 16 vCPUs (AMD EPYC).", "HSE06 single point of the perfect supercell, with a search for lower electronic states, in the DFT code (288 atoms): 24 s on one H200.", "dielectric-dependent r²SCAN hybrid single point of the perfect supercell, with a search for lower electronic states, in the DFT code (288 atoms): 34 s on one H200."]}